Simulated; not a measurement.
{"formula": "Mg4IrPd3", "space_group": "P4/mmm", "property": "Bader charges", "method": {"name": "r²SCAN, with Bader's analysis of the density", "program": "our DFT code", "known_error": "In our tests on over 100 crystals, our DFT code's and VASP's mean charges of an element differed by 0.01 e in the median, and by about 0.3 e at most, in perchlorates, where our DFT code's match a calculation with all the electrons."}, "notes": ["Sites are numbered by element in the order of the structure's list, and are given only where an element's atoms differ by 0.05 e or more.", "A Bader charge is not an oxidation state: in a salt it's usually smaller, and in an alloy it also counts how the atoms share the space.", "Our own script averages the atoms' charges, and gives any maximum of the density on a bond between two like atoms of a non-metal or metalloid to those atoms.", "Electrons between the atoms, as in an electride, count as an atom's unless the density has a maximum there.", "The values leave out spin–orbit coupling."], "caution": "The crystal's structure or ground state is in some doubt; see the notes after the results.", "structure": {"cell": {"a": 4.432, "c": 6.246}, "sites": [["Mg", "4i", 0, 0.5, 0.2449], ["Ir", "1a", 0, 0, 0], ["Pd", "1b", 0, 0, 0.5], ["Pd", "1c", 0.5, 0.5, 0], ["Pd", "1d", 0.5, 0.5, 0.5]], "relaxed_in": "r²SCAN", "starting_structure": "a guess, made by putting other elements into another crystal's structure, and relaxing or resizing it with learned potentials"}, "values": {"mean_charges_e": {"Mg": 1.59, "Ir": -2.18, "Pd": -1.4}, "charges_of_unlike_sites_e": {"Pd1": -1.4, "Pd2": -1.34, "Pd3": -1.46}, "mean_basin_volumes_Å3": {"Mg": 5.3, "Ir": 28.8, "Pd": 24.3}}, "ground_state": {"method": "r²SCAN", "program": "our DFT code", "energy_above_hull_meV_per_atom": 0, "magnetic_order": "none"}, "notes_on_the_results": {"notes": ["The remaining notes are on the crystal's structure and ground state.", "Learned potentials relaxed some other structures of this formula and put them higher, and DFT didn't calculate them, so one may still be lower."]}, "run_times": {"this_property": ["Our DFT code, r²SCAN single point with Bader charges (8 atoms, 720 k-points): 19 s on 4 vCPUs (AMD EPYC)."]}}